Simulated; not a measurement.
{"property": "segregation of a dopant, solute or vacancy to a planar fault", "host": "RuAl", "host_structure": "B2", "fault": "antiphase boundary on (1 1 0), with a shift of 1/2[1 -1 1]", "guest": "Cr on a site of Ru", "series": ["Guests on sites of Ru at the antiphase boundary on (1 1 0), with a shift of 1/2[1 -1 1] in B2 RuAl"], "definition": "A segregation energy is that of the cell with the guest at a site, less that with it at the reference, 11.6 Å from the fault's middle. A negative one means that the fault binds the guest. As the clean fault relaxed, its two sides moved 0.6 Å sideways from the ideal structure's.", "method": "r²SCAN, with plane waves and PAW, in a fixed periodic cell of 132 sites, in which the faults lie 23 Å apart and the guest 8.4 Å from its images. The learned potential PET-MAD, which knows no charge, relaxed 15 starts, with the guest or its neighbours pushed off each site. r²SCAN relaxed every atom, from each ideal site and from a form off it, keeping each start's symmetry. The plane waves faded out smoothly about a cutoff of 480 eV, with Gaussian smearing of 0.2 eV, and energies are taken to zero width. It was relaxed on 3×3×1 k-points, and its energy is on 9×8×2. The DFT code's search for lower electronic states ran on each final structure, on the coarser mesh, and included magnetic ones. PBEsol and RPBE repeated the main sites as single points on r²SCAN's structures, at 390 and 390 eV. The structures were scaled by 0.998 for PBEsol and 1.013 for RPBE, which brings the pure host to that functional's own volume. There is no spin–orbit coupling, and no vibration or temperature. Neighbours are listed out to 3.15 Å, or to 1.22 times the nearest one's distance if that is more.", "known_errors": "These segregation energies haven't been checked against measurements. Wider or longer cells, or denser k-meshes, moved the energies of ten substitutional solutes in nonmagnetic elemental metals by 0.005 eV (5%) on average, and at most by 0.02. Larger cells weren't tried in compounds. A search with three times the starts and no symmetry changed one of 13 cases drawn at random, none of them an interstitial, by over 0.01 eV. That was Ni in TiN, by 0.06, which can leave its site in several directions. A metal's expansion is an estimate, corrected by the finer mesh's stress and a guessed stiffness, and can differ by 0.05 Å from its relaxed structure's.", "segregation_energy_on_the_site_nearest_the_fault's_middle_eV": {"r2SCAN": 0.085, "PBEsol": -0.083, "RPBE": -0.012}, "agreement": "The methods disagree on the sign. They span 0.168, or 280% of their mean size.", "lowest_site_near_the_fault": {"height_ang": -5.28, "segregation_energy_eV": {"r2SCAN": -0.041, "PBEsol": -0.035, "RPBE": -0.033}}, "sites": [{"height_ang": -0.97, "segregation_energy_eV": {"r2SCAN": 0.085, "PBEsol": -0.083, "RPBE": -0.012}, "r2SCAN": {"without_the_guest": {"neighbours_ang": "2 Al at 2.578, 2 Al at 2.598, 2 Ru at 2.627, 2 Al at 2.670, 1 Al at 2.761, 2 Ru at 2.983, 1 Ru at 3.026, 1 Ru at 3.058"}, "neighbours_ang": "1 Ru at 2.587, 1 Ru at 2.596, 2 Al at 2.630, 2 Al at 2.679, 2 Al at 2.726, 1 Al at 2.812, 1 Ru at 2.950, 2 Ru at 2.971, 1 Ru at 3.046", "move_off_the_site_ang": 0.05, "moment_muB": 2.87, "segregation_on_the_coarser_mesh_eV": 0.119}}, {"height_ang": -3.16, "segregation_energy_eV": {"r2SCAN": 0.088, "PBEsol": 0.097, "RPBE": 0.094}, "r2SCAN": {"without_the_guest": {"neighbours_ang": "2 Al at 2.525, 4 Al at 2.583, 2 Al at 2.588, 3 Ru at 2.983, 1 Ru at 2.998, 1 Ru at 3.026, 1 Ru at 3.058"}, "neighbours_ang": "2 Al at 2.626, 4 Al at 2.655, 2 Al at 2.665, 1 Ru at 2.910, 2 Ru at 2.918, 1 Ru at 2.923, 1 Ru at 2.995, 1 Ru at 3.029", "move_off_the_site_ang": 0.02, "moment_muB": 3.12, "segregation_on_the_coarser_mesh_eV": 0.114}}, {"height_ang": -5.28, "segregation_energy_eV": {"r2SCAN": -0.041, "PBEsol": -0.035, "RPBE": -0.033}, "r2SCAN": {"without_the_guest": {"neighbours_ang": "2 Al at 2.574, 4 Al at 2.580, 2 Al at 2.585, 3 Ru at 2.982, 2 Ru at 2.986, 1 Ru at 2.998"}, "neighbours_ang": "2 Al at 2.652, 6 Al at 2.660, 2 Ru at 2.911, 3 Ru at 2.930, 1 Ru at 2.940", "move_off_the_site_ang": 0.01, "moment_muB": 3.11, "segregation_on_the_coarser_mesh_eV": -0.033}}, {"height_ang": -9.5, "segregation_energy_eV": {"r2SCAN": -0.007}, "r2SCAN": {"without_the_guest": {"neighbours_ang": "8 Al at 2.584, 5 Ru at 2.982, 1 Ru at 2.985"}, "neighbours_ang": "7 Al at 2.660, 1 Al at 2.666, 2 Ru at 2.910, 4 Ru at 2.930", "move_off_the_site_ang": 0.0, "moment_muB": 3.13, "segregation_on_the_coarser_mesh_eV": -0.007}}, {"height_ang": -11.61, "role": "the reference", "stands_at_eV": 0.0, "r2SCAN": {"without_the_guest": {"neighbours_ang": "8 Al at 2.583, 6 Ru at 2.983"}, "neighbours_ang": "8 Al at 2.659, 2 Ru at 2.913, 2 Ru at 2.929, 2 Ru at 2.934", "move_off_the_site_ang": 0.0, "moment_muB": 3.12}}], "relaxation_volume_at_the_reference_from_the_cell's_pressure_r2SCAN_ang3": 2.1, "clean_fault_r2SCAN": {"energy_mJ_per_m2": 610, "expansion_along_the_normal_ang": 0.17, "volume_for_each_site_ang3": 13.37}, "perfect_crystal_r2SCAN": {"space_group": "Pm-3m (221)", "unstrained_cell_to_which_the_indices_refer": {"a_ang": 2.983, "b_ang": 2.983, "c_ang": 2.983, "alpha": 90.0, "beta": 90.0, "gamma": 90.0}, "bulk_modulus_at_fixed_shape_and_sites_GPa": 220}, "structures_r2SCAN": {"about": "The atoms are those nearest the guest, in Å from it, with z along the fault's normal.", "cell_ang": [[0.0, 8.438, 0.0], [-8.95, 0.0, 0.0], [-1.492, 0.559, 23.374]], "at_a_height_of_-0.97_ang": ["Cr 0.000 0.000 0.000", "Ru 1.489 0.467 2.063", "Ru -1.504 0.466 2.063", "Al 1.534 2.131 -0.147", "Al -1.535 2.131 -0.147", "Al 1.544 -2.182 -0.173", "Al -1.544 -2.182 -0.172", "Al 1.518 -0.065 -2.263", "Al -1.520 -0.065 -2.263", "Al -0.007 -1.643 2.282", "Ru -0.002 2.021 -2.150", "Ru 2.970 -0.047 -0.044", "Ru -2.971 -0.048 -0.046", "Ru -0.002 -2.148 -2.159", "Al -0.008 2.553 2.225", "Al 2.975 -1.645 2.242", "Al -2.990 -1.643 2.241", "Ru 0.000 4.188 -0.008", "Ru 2.982 2.046 -2.209", "Ru -2.986 2.046 -2.210", "Al -0.008 0.493 4.282", "Ru 2.986 -2.179 -2.221", "Ru -2.989 -2.180 -2.221", "Ru 0.000 -0.058 -4.320", "Ru 1.480 -3.738 2.091", "Al 2.980 2.578 2.244", "Ru -1.494 -3.738 2.092", "Al -2.994 2.576 2.244"], "at_the_reference": ["Cr 0.000 0.000 0.000", "Al -1.530 -0.002 2.174", "Al -1.531 2.172 0.000", "Al -1.531 -2.172 0.000", "Al 1.530 0.002 -2.173", "Al 1.531 2.172 0.000", "Al 1.531 -2.172 0.000", "Al -1.533 0.002 -2.175", "Al 1.533 -0.002 2.175", "Ru 2.913 0.000 0.001", "Ru -2.913 0.000 -0.001", "Ru -0.003 -2.069 -2.073", "Ru 0.003 2.069 2.073", "Ru -0.003 2.076 -2.074", "Ru 0.003 -2.076 2.074", "Ru -2.982 2.108 2.111", "Ru 2.982 -2.108 -2.111", "Ru 0.000 -4.219 0.000", "Ru -2.982 -2.114 2.111", "Ru 2.982 2.114 -2.111", "Ru 2.987 2.107 2.111", "Ru -2.987 -2.107 -2.111", "Ru -0.003 0.001 -4.225", "Ru 0.003 -0.001 4.225", "Ru -2.987 2.114 -2.111", "Ru 2.987 -2.114 2.111"]}, "run_times": ["r²SCAN relaxation of the perfect crystal, in the DFT code (2 atoms): 15 s on 8 vCPUs (AMD EPYC).", "a search of a boundary's structures on the learned potential PET-MAD (22 atoms): 35 s on 16 vCPUs (Intel Xeon).", "r²SCAN relaxation of a fault, with single points of it and of the perfect crystal, in the DFT code (22 atoms): 581 s on 16 vCPUs (AMD EPYC).", "a search of a guest's sites and forms on the learned potential PET-MAD (132 atoms): 47 s on 16 vCPUs (Intel Xeon).", "r²SCAN runs of the wide cell without a guest, in the DFT code, 2 runs (132 atoms): 261 to 456 s each on 16 vCPUs (AMD EPYC).", "r²SCAN relaxation and single point of a guest at one site, in the DFT code, 10 runs (132 atoms): 713 to 1,516 s each on 32 vCPUs (AMD EPYC, Intel Xeon).", "PBEsol search for the perfect crystal's volume, in the DFT code (2 atoms): 6 s on 8 vCPUs (AMD EPYC).", "PBEsol single points on r²SCAN's structures, in the DFT code (132 atoms): 872 s on 16 vCPUs (Intel Xeon).", "PBEsol single points on r²SCAN's structures, in the DFT code, 3 runs (132 atoms): 576 to 735 s each on 32 vCPUs (AMD EPYC, Intel Xeon).", "RPBE search for the perfect crystal's volume, in the DFT code (2 atoms): 9 s on 8 vCPUs (AMD EPYC).", "RPBE single points on r²SCAN's structures, in the DFT code (132 atoms): 1,522 s on 16 vCPUs (Intel Xeon).", "RPBE single points on r²SCAN's structures, in the DFT code, 3 runs (132 atoms): 561 to 966 s each on 32 vCPUs (AMD EPYC, Intel Xeon)."]}